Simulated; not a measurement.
{"series": "Adsorption of the hydrogen halides on GaN(10-10), with one OH on each top Ga and one H on each top N", "what_changes": "the halogen", "about": "These values are gathered from the members' own records, and the series may have further members that aren't given here. A pair of members is compared in the methods that have both. The methods disagree on it if two put it in opposite orders, each by more than any stated margin, and it's otherwise too close to tell if one is within that margin. Signs are counted likewise. A percentage is null where the mean size is within the margin. Agreement between methods doesn't show that they're right.", "quantities": [{"quantity": "adsorption energy, in eV", "methods_and_checks": ["Plane-wave PAW DFT, with one adsorbate in a periodic slab's cell. A learned potential proposed the poses, r²SCAN+rVV10 relaxed the best, and the other functionals took its lowest structure, which they relaxed again on metals and left as it was elsewhere, so another form may be lower in them. Each value is for the lowest structure found in which the adsorbate stays whole, counted from the clean slab and the free adsorbate, and is negative for binding. A member that reacted in every start, or in effect in its lowest structure, is missing. Reactions weren't searched for and no barrier was calculated, so a member with no remark on a lower product may be only metastable too. Members can also differ in their cell, as each one's coverage shows, and unlike surfaces in their slab's thickness and in how fully they're ended."], "members": [{"member": "HF", "note": "1.0 per nm²; hydrogen-bonded; its class is unchecked against measurements", "r²SCAN+rVV10": -0.86, "rev-vdW-DF2": -0.76, "RPBE-D3": -0.64, "HSE06-D3": -0.77, "ωB97M-V": -0.73}, {"member": "HBr", "note": "1.0 per nm²; hydrogen-bonded; the search also met a lower product of a reaction, at -1.10 eV in r²SCAN+rVV10; its class is unchecked against measurements", "r²SCAN+rVV10": -0.32, "rev-vdW-DF2": -0.26, "RPBE-D3": -0.28, "HSE06-D3": -0.33, "ωB97M-V": -0.32}], "agreement": {"margin": 0.05, "all methods": {"on_each_member's_sign": {"agree": 2, "disagree": 0}, "on_each_pair's_order": {"agree": 1, "disagree": 0}}, "rev-vdW-DF2 against r²SCAN+rVV10": {"on_each_member's_sign": {"agree": 2, "disagree": 0}, "on_each_pair's_order": {"agree": 1, "disagree": 0}, "mean_difference": 0.08, "mean_absolute_difference_as_percent_of_the_mean_size": 13.6, "mean_absolute_difference_in_changes_between_members_as_percent_of_their_mean_size": 7.4}, "RPBE-D3 against r²SCAN+rVV10": {"on_each_member's_sign": {"agree": 2, "disagree": 0}, "on_each_pair's_order": {"agree": 1, "disagree": 0}, "mean_difference": 0.13, "mean_absolute_difference_as_percent_of_the_mean_size": 22.0, "mean_absolute_difference_in_changes_between_members_as_percent_of_their_mean_size": 33.3}, "HSE06-D3 against r²SCAN+rVV10": {"on_each_member's_sign": {"agree": 2, "disagree": 0}, "on_each_pair's_order": {"agree": 1, "disagree": 0}, "mean_difference": 0.04, "mean_absolute_difference_as_percent_of_the_mean_size": 8.5, "mean_absolute_difference_in_changes_between_members_as_percent_of_their_mean_size": 18.5}, "ωB97M-V against r²SCAN+rVV10": {"on_each_member's_sign": {"agree": 2, "disagree": 0}, "on_each_pair's_order": {"agree": 1, "disagree": 0}, "mean_difference": 0.065, "mean_absolute_difference_as_percent_of_the_mean_size": 11.0, "mean_absolute_difference_in_changes_between_members_as_percent_of_their_mean_size": 24.1}}}]}